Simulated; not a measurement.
{"formula": "Na6IrO6", "space_group": "R-3", "property": "a calculation that gave no result", "of": {"calculation": "magnetocrystalline anisotropy", "settings": {"functional": "r2SCAN", "self-consistent": false}}, "method": {"name": "magnetocrystalline anisotropy, for the crystal as relaxed in r²SCAN", "program": "dft"}, "notes": ["The remaining notes are on the crystal's structure and ground state.", "With spin–orbit coupling a gap in r²SCAN is usually too narrow, so it needn't be nearer the real one than the gap without.", "The magnetic orders were compared without spin–orbit coupling, which is strong on Ir, and can change which is lowest.", "r²SCAN can choose the wrong magnetic order, or give one to a crystal that really has none."], "caution": "The crystal's structure or ground state is in some doubt; see the notes after the results.", "structure": {"cell": {"a": 8.842, "c": 7.336}, "sites": [["Na", "18f", 0.0483, 0.2617, 0.6696], ["Ir", "3a", 0, 0, 0], ["O", "18f", 0.0448, 0.1982, 0.1567]], "relaxed_in": "r²SCAN", "starting_structure": "a guess, made by putting other elements into another crystal's structure, and relaxing or resizing it with learned potentials"}, "ground_state": {"method": "r²SCAN", "program": "dft", "energy_above_hull_meV_per_atom": 0, "magnetic_order": "antiferromagnetic"}, "notes_on_the_results": {"notes": ["The anisotropy is not settled, since spin–orbit coupling cants the spins or mixes the levels too strongly for second variation to hold. Second variation gives K = 0.89 MJ/m³, which isn't given as a value. Spin–orbit coupling is added to the collinear state by second variation. In r²SCAN the spin moments within atomic spheres are Ir ±1.22, O ±0.16 μB. Without spin–orbit coupling, and on a rough k-mesh, the gap is about 1.1 eV. The finest k-mesh has 256 points, with 182 empty bands and a smearing of 0.05 eV.", "The remaining notes are on the crystal's structure and ground state.", "Without a U, the gap in r²SCAN of a compound with moments on an open d shell can be several times too narrow."]}, "run_times": {"this_calculation": ["r²SCAN single point with force-theorem magnetic anisotropy, 2 runs (26 atoms, 32 k-points, spin-polarised): 30 s and 96 s (256-point k-mesh for the non-self-consistent bands) on 16 vCPUs (Intel Xeon).", "pymatgen, Ewald sums of magnetic dipoles: 2 s on 4 vCPUs (AMD EPYC).", "Together these used 34 vCPU-minutes."]}}